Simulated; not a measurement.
{"series": "Ordered monolayers: R = 12,12,12-trifluorododecyl; bare TiN(100); 3.20 molecules per nm²", "what_changes": "the head", "about": "These values are gathered from the members' own records, and the series may have further members that aren't given here. A pair of members is compared in the methods that have both. The methods disagree on it if two put it in opposite orders, each by more than any stated margin, and it's otherwise too close to tell if one is within that margin. Signs are counted likewise. A percentage is null where the mean size is within the margin. Agreement between methods doesn't show that they're right.", "quantities": [{"quantity": "the energy of the equation, per molecule, in eV", "methods_and_checks": ["Plane-wave PAW DFT in VASP 6.6.1, at 0 K with no vibrations. rev-vdW-DF2 relaxed the structures, and r²SCAN+rVV10, optB88-vdW and BEEF-vdW are single points on those. These calculations missed our marks against measured monolayers, as their changes of work function are off by 69 to 87%, mostly too negative, and their energies are unchecked. A second, harder search of 55 random layers found a packing over 0.1 eV lower for 3 of them, by up to 0.3 eV (16%). It moved their changes of work function, which depend strongly on the packing, by about 0.14 eV (12%) on average, and by up to 1.6 eV."], "members": [{"member": "R–COOH → RCOO* + ½ H₂", "rev-vdW-DF2": -3.14, "r²SCAN+rVV10": -3.43, "optB88-vdW": -3.74, "BEEF-vdW": -2.84}, {"member": "R–PO(OH)₂ → RPO₃H* + ½ H₂", "rev-vdW-DF2": -3.94, "r²SCAN+rVV10": -4.31, "optB88-vdW": -4.56, "BEEF-vdW": -3.44}, {"member": "R–SH → RS* + ½ H₂", "rev-vdW-DF2": -2.1, "r²SCAN+rVV10": -2.31, "optB88-vdW": -2.6, "BEEF-vdW": -1.68}], "agreement": {"margin": 0.1, "all methods": {"on_each_member's_sign": {"agree": 3, "disagree": 0}, "on_each_pair's_order": {"agree": 3, "disagree": 0}}, "r²SCAN+rVV10 against rev-vdW-DF2": {"on_each_member's_sign": {"agree": 3, "disagree": 0}, "on_each_pair's_order": {"agree": 3, "disagree": 0}, "mean_difference": -0.29, "mean_absolute_difference_as_percent_of_the_mean_size": 9.5, "mean_absolute_difference_in_changes_between_members_as_percent_of_their_mean_size": 8.7}, "optB88-vdW against rev-vdW-DF2": {"on_each_member's_sign": {"agree": 3, "disagree": 0}, "on_each_pair's_order": {"agree": 3, "disagree": 0}, "mean_difference": -0.573, "mean_absolute_difference_as_percent_of_the_mean_size": 18.7, "mean_absolute_difference_in_changes_between_members_as_percent_of_their_mean_size": 6.5}, "BEEF-vdW against rev-vdW-DF2": {"on_each_member's_sign": {"agree": 3, "disagree": 0}, "on_each_pair's_order": {"agree": 3, "disagree": 0}, "mean_difference": 0.407, "mean_absolute_difference_as_percent_of_the_mean_size": 13.3, "mean_absolute_difference_in_changes_between_members_as_percent_of_their_mean_size": 10.9}}}, {"quantity": "the change of work function, in eV", "methods_and_checks": ["Plane-wave PAW DFT in VASP 6.6.1, at 0 K with no vibrations. rev-vdW-DF2 relaxed the structures, and r²SCAN+rVV10, optB88-vdW and BEEF-vdW are single points on those. These calculations missed our marks against measured monolayers, as their changes of work function are off by 69 to 87%, mostly too negative, and their energies are unchecked. A second, harder search of 55 random layers found a packing over 0.1 eV lower for 3 of them, by up to 0.3 eV (16%). It moved their changes of work function, which depend strongly on the packing, by about 0.14 eV (12%) on average, and by up to 1.6 eV."], "members": [{"member": "R–COOH → RCOO* + ½ H₂", "rev-vdW-DF2": 0.86, "r²SCAN+rVV10": 0.98, "optB88-vdW": 0.9, "BEEF-vdW": 0.99}, {"member": "R–PO(OH)₂ → RPO₃H* + ½ H₂", "rev-vdW-DF2": 1.48, "r²SCAN+rVV10": 1.62, "optB88-vdW": 1.52, "BEEF-vdW": 1.6}, {"member": "R–SH → RS* + ½ H₂", "rev-vdW-DF2": 2.03, "r²SCAN+rVV10": 2.23, "optB88-vdW": 2.08, "BEEF-vdW": 2.15}], "agreement": {"margin": 0.3, "all methods": {"on_each_member's_sign": {"agree": 3, "disagree": 0}, "on_each_pair's_order": {"agree": 3, "disagree": 0}}, "r²SCAN+rVV10 against rev-vdW-DF2": {"on_each_member's_sign": {"agree": 3, "disagree": 0}, "on_each_pair's_order": {"agree": 3, "disagree": 0}, "mean_difference": 0.153, "mean_absolute_difference_as_percent_of_the_mean_size": 10.5, "mean_absolute_difference_in_changes_between_members_as_percent_of_their_mean_size": 6.8}, "optB88-vdW against rev-vdW-DF2": {"on_each_member's_sign": {"agree": 3, "disagree": 0}, "on_each_pair's_order": {"agree": 3, "disagree": 0}, "mean_difference": 0.0433, "mean_absolute_difference_as_percent_of_the_mean_size": 3.0, "mean_absolute_difference_in_changes_between_members_as_percent_of_their_mean_size": 0.9}, "BEEF-vdW against rev-vdW-DF2": {"on_each_member's_sign": {"agree": 3, "disagree": 0}, "on_each_pair's_order": {"agree": 3, "disagree": 0}, "mean_difference": 0.123, "mean_absolute_difference_as_percent_of_the_mean_size": 8.5, "mean_absolute_difference_in_changes_between_members_as_percent_of_their_mean_size": 0.9}}}]}